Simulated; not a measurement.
{"formula": "Ba4GdSbO8", "space_group": "Cmmm", "property": "refractive index and optical absorption", "method": {"name": "r²SCAN by independent particles, moved to HSE06's gap, without excitons, local fields, phonons or spin–orbit coupling", "program": "dft", "known_error": "We have no test on magnets, and in our tests on 54 other crystals with direct gaps over 1.2 eV, it missed the refractive index measured below the gap by 3% on average."}, "notes": ["In a magnet one shift for all transitions is crude, and those within an ion's own shell, which colour many such crystals, are missing. If p, d or f levels of Sb form a band edge, spin–orbit coupling mixes them, which can brighten a weak or forbidden transition, though not one that parity forbids, and can shrink the spread between polarisations. r²SCAN misplaces the f levels of Gd, so the transitions from or to them are unreliable.", "Coordinates of k are in the reciprocal axes of the conventional cell.", "The remaining notes are on the crystal's structure and ground state.", "The gap in r²SCAN is typically 20 to 30% too narrow, by our tests.", "r²SCAN can choose the wrong magnetic order, or give one to a crystal that really has none."], "caution": "The crystal's structure or ground state is in some doubt; see the notes after the results.", "structure": {"cell": {"a": 5.972, "b": 13.518, "c": 6.008}, "sites": [["Ba", "4i", 0, 0.3533, 0], ["Ba", "4j", 0, 0.1486, 0.5], ["Gd", "2a", 0, 0, 0], ["Sb", "2c", 0.5, 0, 0.5], ["O", "4i", 0, 0.1681, 0], ["O", "4j", 0, 0.3493, 0.5], ["O", "8o", 0.2633, 0, 0.2693]], "relaxed_in": "r²SCAN", "starting_structure": "a guess, made by putting other elements into another crystal's structure, and relaxing or resizing it with learned potentials"}, "values": {"refractive_index_at_long_wavelengths": 1.92, "electronic_permittivity": 3.68, "refractive_index_at_589_nm": 1.95, "refractive_index_at_589_nm_by_polarisation": {"along a": 1.94, "along b": 1.98, "along c": 1.94}, "birefringence_at_long_wavelengths": 0.039, "birefringence_at_589_nm": 0.041, "abbe_number": 41, "onset_of_direct_absorption_at_1_per_μm_eV": 5.29, "onset_above_band_gap_eV": 0.82, "onset_of_direct_absorption_at_10_per_μm_eV": 6.13, "direct_absorption_at_589_nm_per_μm": 0, "efficiency_of_an_ideal_solar_cell_0.5_μm_thick_by_direct_absorption_percent": 0.0}, "ground_state": {"method": "r²SCAN", "program": "dft", "energy_above_hull_meV_per_atom": 0, "magnetic_order": "ferromagnetic", "kind_of_order_is_decided_in_this_method": false}, "notes_on_the_results": {"notes": ["Every transition is moved up by 1.16 eV, which makes the least direct gap 4.70 eV, as in HSE06. The band gap in HSE06 is 4.48 eV, and without phonons nothing is absorbed between the two.", "The transition across r²SCAN's least direct gap, at the zone-boundary point k = (0, 1, 0), is forbidden or nearly so: its Kane energy 2|p|²/m is under 0.01 eV. The first transition at that point whose mean Kane energy is 1 eV or more lies 1.32 eV higher.", "Direct absorption that is under 1 per μm, but can still matter in a thick piece, begins at the least direct gap of 4.70 eV.", "Some polarisation reaches 1 per μm at 5.26 eV, and at 5.53 eV all of them do, a spread of 0.27 eV. By axis, it is first reached at 5.26 eV along a, 5.53 eV along b and 5.29 eV along c.", "Up to 12 eV, the mean ε₂, smoothed by 0.1 eV, has peaks of 4.8 at 8.7 eV and 4.5 at 9.9 eV.", "The onsets share the error of HSE06's gap. In our tests on crystals other than halides to which it gave 4 to 6 eV, HSE06 missed 14 measured band gaps by 0.4 eV on average, nearly always too narrow, and 28 edges of absorption by as much, either way.", "The remaining notes are on the crystal's structure and ground state.", "The magnetic order is undecided, since the lowest states are too close to rank with confidence.", "The gap depends on the order: in r²SCAN and on the same k-points, another state, with opposed spins and no net moment, has a gap that is 0.05 eV wider."]}, "run_times": {"this_property": ["HSE06 single point with band energies (14 atoms, 36 k-points, bands at 3 k-points, spin-polarised): 43 s on 16 vCPUs (Intel Xeon).", "r²SCAN single point with independent-particle optics (14 atoms, 192 k-points, 96-point k-mesh for the optics, 145 bands, k·p interpolation between the k-points, spin-polarised): 40 s on 16 vCPUs (AMD EPYC).", "r²SCAN single point with independent-particle optics (14 atoms, 192 k-points, 1 k-point for the optics, 59 empty bands, spin-polarised): 55 s on 16 vCPUs (Intel Xeon).", "Together these used 37 vCPU-minutes."]}}